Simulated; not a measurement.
{"solid": "Zr3N4", "about": "A crystal that was calculated as a possible film or rival in conductors' atomic layer deposition. It may be unstable, or no solid at these temperatures. It was relaxed from a database's structure, with no shaking. No other forms were searched, so this needn't be the lowest or the usual one.", "method": "Plane-wave PAW DFT, with no Hubbard U or spin–orbit coupling. rev-vdW-DF2 made the structures, and the other functionals are single points on those. Each energy had a search for lower electronic states, and is extrapolated to no smearing. optB88-vdW is close kin to rev-vdW-DF2, so their agreement shows little, and RPBE has no dispersion, which leaves layered and molecular crystals strained or unbound. Every functional's thermal terms come from rev-vdW-DF2's harmonic phonons (by phonopy), at a fixed volume, with no electronic, magnetic or configurational entropy. Melting, sublimation and other changes of phase are ignored.", "lab_check": "This sort of solid hasn't been checked against measurements here.", "formation_in_eV_an_atom": {"from": "solid Zr and N₂ as an ideal gas at 1 bar", "static_energy": {"rev-vdW-DF2": -1.717, "r²SCAN+rVV10": -1.881, "optB88-vdW": -1.774, "RPBE": -1.358}, "agreement_on_that": "The methods agree on the sign, and range over 0.52 eV an atom, or 31% of their mean.", "enthalpy_at_298_K": {"rev-vdW-DF2": -1.719, "r²SCAN+rVV10": -1.883, "optB88-vdW": -1.776, "RPBE": -1.36}, "free_energy_at_200_°C": {"rev-vdW-DF2": -1.46, "r²SCAN+rVV10": -1.624, "optB88-vdW": -1.517, "RPBE": -1.101}, "free_energy_at_300_°C": {"rev-vdW-DF2": -1.406, "r²SCAN+rVV10": -1.57, "optB88-vdW": -1.464, "RPBE": -1.048}, "free_energy_at_400_°C": {"rev-vdW-DF2": -1.353, "r²SCAN+rVV10": -1.518, "optB88-vdW": -1.411, "RPBE": -0.995}}, "in_rev-vdW-DF2": {"space_group": "Pnma (62)", "volume_in_Å³_an_atom": 12.37, "shortest_distances_in_Å": {"N–N": 2.661, "N–Zr": 2.071, "Zr–Zr": 3.048}, "structure": {"cell": {"a_Å": 9.755, "b_Å": 3.28, "c_Å": 10.821, "alpha": 90.0, "beta": 90.0, "gamma": 90.0}, "fractional_positions": "Zr 0.2317 0.2500 0.1482; Zr 0.7683 0.7500 0.8518; Zr 0.7317 0.2500 0.3518; Zr 0.2683 0.7500 0.6482; Zr 0.1079 0.2500 0.4068; Zr 0.8921 0.7500 0.5932; Zr 0.6079 0.2500 0.0932; Zr 0.3921 0.7500 0.9068; Zr 0.0690 0.2500 0.8759; Zr 0.9310 0.7500 0.1241; Zr 0.5690 0.2500 0.6241; Zr 0.4310 0.7500 0.3759; N 0.8973 0.2500 0.4717; N 0.1027 0.7500 0.5283; N 0.3973 0.2500 0.0283; N 0.6027 0.7500 0.9717; N 0.5046 0.2500 0.2738; N 0.4954 0.7500 0.7262; N 0.0046 0.2500 0.2262; N 0.9954 0.7500 0.7738; N 0.3561 0.2500 0.5182; N 0.6439 0.7500 0.4818; N 0.8561 0.2500 0.9818; N 0.1439 0.7500 0.0182; N 0.2363 0.7500 0.2860; N 0.7637 0.2500 0.7140; N 0.7363 0.7500 0.2140; N 0.2637 0.2500 0.7860"}, "phonons": {"atoms_in_the_supercell": 84, "highest_in_cm⁻¹_with_no_LO–TO_splitting": 762, "zero_point_energy_in_eV_an_atom": 0.067, "entropy_at_298_K_in_J/K_a_mole_of_formula_units": 130.6}}, "Kohn–Sham_gap_in_eV_on_the_k-mesh,_which_can_miss_the_band_edges_or_a_crossing": {"rev-vdW-DF2": 1.06, "r²SCAN+rVV10": 1.37, "optB88-vdW": 1.1, "RPBE": 1.09}, "run_times": ["rev-vdW-DF2 relaxation of a crystal (28 atoms): 19 s on 16 vCPUs (AMD EPYC).", "rev-vdW-DF2 single point, with a search for lower electronic states (28 atoms): 32 s on 16 vCPUs (AMD EPYC).", "r²SCAN+rVV10 single point, with a search for lower electronic states (28 atoms): 66 s on 16 vCPUs (Intel Xeon).", "optB88-vdW single point, with a search for lower electronic states (28 atoms): 41 s on 16 vCPUs (AMD EPYC).", "RPBE single point, with a search for lower electronic states (28 atoms): 26 s on 16 vCPUs (AMD EPYC).", "rev-vdW-DF2 forces for phonopy's finite displacements, in the DFT code (84 atoms): 1,819 s on 16 vCPUs (Intel Xeon)."]}